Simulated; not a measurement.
{"material": "C2/c Ta₆S(10-1) on I-42m Zr₃GeO₈(001)", "family": "metals on semiconductors and insulators", "design": {"substrate": "Zr3GeO8", "film": "Ta6S", "fit": 1}, "method": "One abrupt interface between two stoichiometric slabs in vacuum, at 0 K, with the film strained to the substrate. Indices are on the axes of each space group's standard setting. Each crystal was relaxed beforehand in r²SCAN+rVV10 in VASP. The learned potential PET-MAD ranked its faces and endings, and with D3 chose the arrangement, and but for magnetic metals and some other magnets set the film's thinning and inner displacements and each slab's far face, which DFT holds as they are. r²SCAN+rVV10 in our DFT code (PAW, 480 eV, dipole correction) relaxed up to 6 Å on each side of the interface, and the same atoms of each slab alone, for up to three pairs of endings. The values are those of the pair with the highest work of separation less the cost of its two cuts, which is the potential's less what the bare slabs gain in DFT. Band edges are those of the unstrained bulk crystals in HSE06, plus any spin–orbit shift from r²SCAN in VASP, lined up by the atoms' potentials in each slab's middle, and followed to the interface along any field there.", "check_against_measurements": {"summary": "The barriers were compared with published measurements on 249 pairs, whatever face was measured and with a pair's two barriers related by its measured gap, and were 0.45 eV off for electrons and 0.53 for holes (root mean square), with the largest misses on wide gaps. Their differences between two substrates under one metal beat predicting none, though for electrons only narrowly without the gaps of over 5 eV, but those between two metals on one substrate didn't: they were 0.44 eV off against 0.38, though 70% of those measured at 0.2 eV or more had the right sign. The works were compared with those of 62 pairs, mostly from liquid drops on ceramics or glass and then raised by 28% (the median by which the solid metals' calculated surface energies exceed their liquids' measured surface tensions), and were 0.76 J/m² too high on average, most of all on nitrides, SiC and diamond, and their differences were worse than predicting none (1.04 against 0.54 J/m²). The dipole is unchecked. Where two metals' barriers were calculated to differ by 0.65 eV or more, the measured difference was typically a third of that, so a ranking of metals is the calculation's, and may not hold in real contacts. The 25 electron barriers that were calculated at 0.6 eV or less, with 1.5 eV or more for holes, were 0.5 eV too low on average. About a fifth of the library was added after this comparison: most of its magnets, ordered alloys and semimetals, every crystal of over 24 atoms, and those with Pr, Nd or a noble gas. Eleven electron barriers with those metals, seven of them Cr's, were then 0.77 eV off, or 0.43 without Cr on BN, which was 2.2 eV too low. Three more were stopped unfinished.", "properties": {"electron barrier": {"bar": "missed, with an error in a change of substrate of 0.63 eV, against a bar of 0.40 and 1.31 for predicting no change", "least_change_taken_as_resolved": "0.65 eV"}, "hole barrier": {"bar": "missed, with an error in a change of substrate of 0.80 eV, against a bar of 0.40 and 1.71 for predicting no change", "least_change_taken_as_resolved": "0.8 eV"}}, "failed": {"a barrier's change between two metals on one substrate": "an error of 0.44 eV, against a bar of 0.40 and 0.38 for predicting no change", "work of separation": "an error in a change of 1.04 J/m², against a bar of 0.45 and 0.54 for predicting no change"}}, "known_limit": "Against measurements of liquid metals on crystals with a gap, this method's works of separation did worse than predicting no change. They are those of ideal, clean faces, and can be many times the measured ones, above all on diamond, SiC and nitrides. Our DFT code often warns that a k-mesh, which is shifted off Γ, lacks the crystal's symmetry. For 107 bulk crystals with that warning, the HSE06 gaps were within 0.1 eV of VASP's. Its effect on the slabs is untested.", "warnings": ["Only those faces of Ta₆S that have small cells were tried, so it may have one of lower energy.", "Nothing tests how far the two crystals would react in time, or whether this interface could be grown. Other faces, endings or oxygen contents can give very different values."], "caution": "Some of these results are doubtful; see the notes after them.", "substrate": {"formula": "Zr3GeO8", "space_group": "I-42m", "lattice_lengths_A": [5.009, 5.009, 10.454], "face": "(001)", "cells_in_the_ending": 1, "outer_planes_before_relaxing": "O₂, ZrGe at 0.9 Å, O₂ at 1.9 Å, O₂ at 2.6 Å", "on_the_relaxed_bare_face": "each element's outermost atom lies at a depth of 0.0 Å for O, 0.7 Å for Ge and 0.9 Å for Zr", "hse06_gap_eV": 5.72, "r2scan_rvv10_gap_without_spin_orbit_coupling_eV": 4.58, "spin_orbit_coupling_included": true, "bare_ionisation_energy_eV": 8.66, "bare_electron_affinity_eV": 2.94}, "film": {"formula": "Ta6S", "space_group": "C2/c", "lattice_lengths_A": [14.161, 5.256, 14.791], "face": "(10-1)", "cells_in_the_ending": 1, "outer_planes_before_relaxing": "Ta₂, Ta₂ at 0.3 Å, Ta₂S₂ at 0.8 Å, Ta₂ at 1.2 Å", "on_the_relaxed_bare_face": "each element's outermost atom lies at a depth of 0.0 Å for Ta and 0.3 Å for S", "note": "The lattice lengths are the unstrained crystal's, and the bare levels the strained film's.", "bare_work_function_eV": 3.85}, "fit": "1 cell of Ta₆S(10-1) on 3 of Zr₃GeO₈(001), with [010] along [100], in 75.3 Å² and 200 atoms; the film is strained by +0.8% and −4.7% in the plane and +2.2% along its normal", "values": {"electron_barrier_eV": 1.12, "hole_barrier_eV": 4.6, "work_of_separation_J_per_m2": 2.44, "shortest_distance_across_A": 1.99, "interface_dipole_eV": -0.21}, "standard_errors": {}, "definitions": {"electron_barrier_eV": "The substrate's conduction edge less the Fermi level.", "hole_barrier_eV": "The Fermi level less the substrate's valence edge.", "work_of_separation_J_per_m2": "The energy to part the interface into two relaxed slabs, with the film still strained.", "shortest_distance_across_A": "The shortest distance between an atom of the substrate and one of the film.", "interface_dipole_eV": "How far joining raises the film's levels against the substrate's, from where a common vacuum level puts them."}, "search": ["the learned potential PET-MAD, with D3's dispersion, relaxed 32 placings of 2 pairs of endings, and has a work of separation of 2.62 J/m² for this one", "Zr₃GeO₈ ends, before relaxing and in one cell of its face, in O₂, ZrGe at 0.9 Å, O₂ at 1.9 Å, O₂ at 2.6 Å", "Ta₆S ends, before relaxing and in one cell of its face, in Ta₂, Ta₂ at 0.3 Å, Ta₂S₂ at 0.8 Å, Ta₂ at 1.2 Å"], "other_endings": ["in the same DFT with Zr₃GeO₈ ending in O₂, Zr₂ at 1.0 Å, O₂ at 1.9 Å, O₂ at 2.6 Å, which ranks 0.23 J/m² behind: electron barrier 1.17 eV, hole barrier 4.54 eV, dipole −0.43 eV and work of separation 2.21 J/m², with a bare ionisation energy of 8.82 eV for Zr₃GeO₈ and Ta–O nearest across (its joined cell's furthest atom, of O, moved 0.73 Å)"], "bonding": "shortest distance across 1.99 Å (Ta–O, the film's atom first); contacts within 1.17 times their covalent radii and 0.7 Å of both atoms' shortest: Ta–O 10.6 per nm² at 1.99–2.52 Å, Ta–Ge 1.3 per nm² at 2.61 Å", "structure": {"cell_A": [[5.009, 0.0, 0.0], [0.0, 15.027, 0.0], [0.0, 0.0, 46.08]], "symbols": "O O Zr Zr O O O O Zr Ge O O O O Zr Zr O O O O Zr Ge O O O O Zr Zr O O O O Zr Ge O O O O Zr Zr O O O O Zr Ge O O O O Zr Zr O O O O Zr Ge O O O O Zr Zr O O O O Zr Ge O O O O Zr Zr O O O O Zr Ge O O O O Zr Zr O O O O Zr Ge O O O O Zr Zr O O O O Zr Ge O O O O Zr Zr O O O O Zr Ge O O O O Zr Zr O O O O Zr Ge O O O O Zr Zr O O O O Zr Ge O O Ta Ta Ta Ta S S Ta Ta Ta Ta Ta Ta Ta Ta Ta Ta Ta Ta Ta Ta Ta Ta S S Ta Ta Ta Ta Ta Ta Ta Ta S S Ta Ta Ta Ta Ta Ta Ta Ta Ta Ta Ta Ta Ta Ta Ta Ta S S Ta Ta Ta Ta", "substrate_atoms": 144, "positions_from_the_learned_potential_A": [[1.16, 1.18, 6.52], [3.84, 3.85, 6.52], [5.0, 2.51, 7.47], [2.5, 0.01, 7.47], [3.5, 1.51, 8.37], [1.5, 3.51, 8.36], [1.07, 1.08, 9.19], [3.94, 3.93, 9.19], [2.5, 2.51, 10.08], [5.01, 0.0, 10.1], [1.08, 3.93, 11.01], [3.93, 1.08, 11.01], [3.49, 3.49, 11.76], [1.52, 1.52, 11.76], [2.5, 0.0, 12.71], [0.0, 2.5, 12.71], [0.99, 4.02, 13.66], [4.02, 0.99, 13.66], [3.57, 3.57, 14.39], [1.44, 1.44, 14.39], [0.0, 0.0, 15.32], [2.5, 2.5, 15.32], [3.57, 1.44, 16.26], [1.44, 3.57, 16.26], [0.99, 0.99, 16.98], [4.02, 4.02, 16.98], [0.0, 2.5, 17.94], [2.5, 0.0, 17.94], [3.49, 1.52, 18.89], [1.52, 3.49, 18.89], [1.07, 1.07, 19.61], [3.94, 3.94, 19.61], [2.5, 2.5, 20.55], [0.0, 0.0, 20.55], [1.06, 3.97, 21.56], [3.93, 1.05, 21.49], [3.5, 3.48, 22.27], [1.5, 1.52, 22.25], [2.48, 15.0, 23.1], [0.02, 2.54, 23.19], [1.35, 3.82, 24.19], [3.94, 1.02, 24.06], [3.91, 3.46, 25.09], [1.33, 1.44, 25.05], [4.94, 15.02, 25.64], [2.53, 2.56, 25.78], [3.46, 1.22, 26.6], [1.69, 3.79, 26.83], [1.16, 6.19, 6.52], [3.84, 8.86, 6.52], [5.0, 7.52, 7.47], [2.5, 5.02, 7.47], [3.5, 6.52, 8.37], [1.5, 8.52, 8.36], [1.07, 6.09, 9.19], [3.94, 8.94, 9.19], [2.5, 7.51, 10.08], [5.01, 5.01, 10.1], [1.08, 8.94, 11.01], [3.93, 6.09, 11.01], [3.49, 8.5, 11.76], [1.52, 6.53, 11.76], [2.5, 5.01, 12.71], [0.0, 7.51, 12.71], [0.99, 9.03, 13.66], [4.02, 5.99, 13.66], [3.57, 8.58, 14.39], [1.44, 6.44, 14.39], [0.0, 5.01, 15.32], [2.5, 7.51, 15.32], [3.57, 6.44, 16.26], [1.44, 8.58, 16.26], [0.99, 5.99, 16.98], [4.02, 9.03, 16.98], [0.0, 7.51, 17.94], [2.5, 5.01, 17.94], [3.49, 6.53, 18.89], [1.52, 8.5, 18.89], [1.07, 6.08, 19.61], [3.94, 8.95, 19.61], [2.5, 7.51, 20.55], [0.0, 5.01, 20.55], [1.05, 8.98, 21.58], [3.92, 6.09, 21.46], [3.47, 8.49, 22.28], [1.52, 6.57, 22.21], [2.57, 5.09, 23.11], [0.01, 7.53, 23.15], [1.0, 8.96, 24.28], [4.29, 5.82, 23.94], [3.6, 8.58, 24.94], [1.7, 6.32, 24.86], [0.3, 4.96, 25.68], [2.53, 7.49, 26.01], [3.96, 6.31, 26.39], [4.91, 8.8, 27.61], [1.16, 11.19, 6.52], [3.84, 13.87, 6.52], [5.0, 12.53, 7.47], [2.5, 10.03, 7.47], [3.5, 11.53, 8.37], [1.5, 13.53, 8.36], [1.07, 11.09, 9.19], [3.94, 13.95, 9.19], [2.5, 12.52, 10.08], [5.01, 10.02, 10.1], [1.08, 13.95, 11.01], [3.93, 11.1, 11.01], [3.49, 13.51, 11.76], [1.52, 11.54, 11.76], [2.5, 10.02, 12.71], [0.0, 12.52, 12.71], [0.99, 14.04, 13.66], [4.02, 11.0, 13.66], [3.57, 13.59, 14.39], [1.44, 11.45, 14.39], [0.0, 10.02, 15.32], [2.5, 12.52, 15.32], [3.57, 11.45, 16.26], [1.44, 13.59, 16.26], [0.99, 11.0, 16.98], [4.02, 14.04, 16.98], [0.0, 12.52, 17.94], [2.5, 10.02, 17.94], [3.49, 11.54, 18.89], [1.52, 13.51, 18.89], [1.07, 11.09, 19.61], [3.94, 13.96, 19.61], [2.5, 12.52, 20.55], [0.0, 10.02, 20.55], [1.07, 13.94, 21.49], [3.97, 11.08, 21.55], [3.49, 13.5, 22.2], [1.57, 11.54, 22.36], [2.49, 9.97, 23.26], [4.97, 12.5, 23.12], [0.96, 14.0, 24.05], [4.0, 11.03, 24.22], [3.53, 13.6, 24.86], [1.5, 11.25, 25.16], [4.92, 9.96, 25.83], [2.57, 12.48, 25.84], [3.76, 11.65, 26.89], [1.3, 13.57, 26.53], [0.63, 3.29, 39.56], [4.7, 10.81, 39.56], [2.15, 9.45, 39.47], [3.18, 1.93, 39.47], [2.04, 6.95, 39.29], [3.28, 14.47, 39.3], [2.19, 12.29, 38.79], [3.15, 4.78, 38.79], [0.68, 0.53, 38.55], [4.66, 8.05, 38.55], [0.59, 5.37, 37.56], [4.75, 12.88, 37.55], [3.42, 10.3, 37.12], [1.91, 2.78, 37.12], [4.41, 2.74, 37.09], [0.93, 10.26, 37.08], [2.23, 7.7, 36.82], [3.11, 0.19, 36.82], [2.14, 12.62, 35.72], [3.19, 5.1, 35.72], [0.7, 0.68, 35.4], [4.63, 8.19, 35.4], [0.91, 6.1, 35.27], [4.42, 13.61, 35.26], [0.7, 3.71, 34.81], [4.64, 11.22, 34.81], [2.25, 9.82, 34.48], [3.09, 2.31, 34.48], [3.08, 14.79, 33.53], [2.24, 7.28, 33.53], [4.59, 5.9, 33.16], [0.75, 13.39, 33.2], [4.46, 3.52, 32.69], [0.89, 11.02, 32.71], [4.55, 8.9, 32.66], [0.78, 1.38, 32.69], [3.32, 11.91, 32.19], [2.02, 4.44, 32.16], [3.26, 1.83, 31.35], [2.06, 9.37, 31.29], [0.77, 6.91, 30.87], [4.56, 14.4, 30.94], [2.08, 14.35, 30.89], [3.25, 6.85, 30.81], [4.55, 4.39, 30.35], [0.79, 11.87, 30.41], [4.43, 9.31, 29.64], [0.89, 1.73, 29.73], [3.5, 12.46, 28.95], [1.81, 4.89, 28.77], [3.18, 2.79, 29.09], [2.16, 10.34, 28.94], [3.49, 0.42, 28.48], [1.79, 7.96, 28.49], [4.45, 6.52, 28.29], [0.9, 14.05, 28.41]], "relaxed_positions_A": [[1.16, 1.18, 6.52], [3.84, 3.85, 6.52], [5.0, 2.51, 7.47], [2.5, 0.01, 7.47], [3.5, 1.51, 8.37], [1.5, 3.51, 8.36], [1.07, 1.08, 9.19], [3.94, 3.93, 9.19], [2.5, 2.51, 10.08], [5.01, 0.0, 10.1], [1.08, 3.93, 11.01], [3.93, 1.08, 11.01], [3.49, 3.49, 11.76], [1.52, 1.52, 11.76], [2.5, 0.0, 12.71], [0.0, 2.5, 12.71], [0.99, 4.02, 13.66], [4.02, 0.99, 13.66], [3.57, 3.57, 14.39], [1.44, 1.44, 14.39], [0.0, 0.0, 15.32], [2.5, 2.5, 15.32], [3.57, 1.44, 16.26], [1.44, 3.57, 16.26], [0.99, 0.99, 16.98], [4.02, 4.02, 16.98], [0.0, 2.5, 17.94], [2.5, 0.0, 17.94], [3.49, 1.52, 18.89], [1.52, 3.49, 18.89], [1.07, 1.07, 19.61], [3.94, 3.94, 19.61], [2.5, 2.5, 20.55], [0.0, 0.0, 20.55], [1.07, 3.97, 21.5], [3.91, 1.05, 21.45], [3.51, 3.48, 22.25], [1.5, 1.51, 22.22], [2.5, 15.01, 23.11], [0.03, 2.54, 23.2], [1.32, 3.85, 24.14], [3.98, 0.99, 24.03], [3.91, 3.43, 25.06], [1.37, 1.45, 24.99], [4.97, 15.01, 25.65], [2.56, 2.52, 25.79], [3.46, 1.18, 26.58], [1.72, 3.78, 26.79], [1.16, 6.19, 6.52], [3.84, 8.86, 6.52], [5.0, 7.52, 7.47], [2.5, 5.02, 7.47], [3.5, 6.52, 8.37], [1.5, 8.52, 8.36], [1.07, 6.09, 9.19], [3.94, 8.94, 9.19], [2.5, 7.51, 10.08], [5.01, 5.01, 10.1], [1.08, 8.94, 11.01], [3.93, 6.09, 11.01], [3.49, 8.5, 11.76], [1.52, 6.53, 11.76], [2.5, 5.01, 12.71], [0.0, 7.51, 12.71], [0.99, 9.03, 13.66], [4.02, 5.99, 13.66], [3.57, 8.58, 14.39], [1.44, 6.44, 14.39], [0.0, 5.01, 15.32], [2.5, 7.51, 15.32], [3.57, 6.44, 16.26], [1.44, 8.58, 16.26], [0.99, 5.99, 16.98], [4.02, 9.03, 16.98], [0.0, 7.51, 17.94], [2.5, 5.01, 17.94], [3.49, 6.53, 18.89], [1.52, 8.5, 18.89], [1.07, 6.08, 19.61], [3.94, 8.95, 19.61], [2.5, 7.51, 20.55], [0.0, 5.01, 20.55], [1.05, 8.97, 21.53], [3.9, 6.09, 21.42], [3.47, 8.49, 22.26], [1.51, 6.56, 22.18], [2.57, 5.1, 23.11], [0.01, 7.53, 23.18], [1.0, 8.96, 24.24], [4.28, 5.81, 23.92], [3.61, 8.54, 24.94], [1.68, 6.34, 24.83], [0.33, 4.95, 25.69], [2.53, 7.44, 26.05], [3.94, 6.24, 26.36], [4.84, 8.85, 27.6], [1.16, 11.19, 6.52], [3.84, 13.87, 6.52], [5.0, 12.53, 7.47], [2.5, 10.03, 7.47], [3.5, 11.53, 8.37], [1.5, 13.53, 8.36], [1.07, 11.09, 9.19], [3.94, 13.95, 9.19], [2.5, 12.52, 10.08], [5.01, 10.02, 10.1], [1.08, 13.95, 11.01], [3.93, 11.1, 11.01], [3.49, 13.51, 11.76], [1.52, 11.54, 11.76], [2.5, 10.02, 12.71], [0.0, 12.52, 12.71], [0.99, 14.04, 13.66], [4.02, 11.0, 13.66], [3.57, 13.59, 14.39], [1.44, 11.45, 14.39], [0.0, 10.02, 15.32], [2.5, 12.52, 15.32], [3.57, 11.45, 16.26], [1.44, 13.59, 16.26], [0.99, 11.0, 16.98], [4.02, 14.04, 16.98], [0.0, 12.52, 17.94], [2.5, 10.02, 17.94], [3.49, 11.54, 18.89], [1.52, 13.51, 18.89], [1.07, 11.09, 19.61], [3.94, 13.96, 19.61], [2.5, 12.52, 20.55], [0.0, 10.02, 20.55], [1.08, 13.94, 21.45], [3.97, 11.1, 21.5], [3.5, 13.5, 22.18], [1.56, 11.53, 22.31], [2.47, 9.97, 23.26], [4.97, 12.49, 23.14], [0.98, 14.0, 24.01], [3.99, 11.01, 24.17], [3.56, 13.58, 24.83], [1.47, 11.28, 25.06], [4.9, 9.95, 25.84], [2.57, 12.46, 25.8], [3.7, 11.56, 26.82], [1.31, 13.53, 26.49], [0.62, 3.33, 39.59], [4.69, 10.84, 39.59], [2.14, 9.48, 39.5], [3.17, 1.97, 39.5], [2.03, 6.99, 39.32], [3.27, 14.5, 39.33], [2.18, 12.33, 38.82], [3.14, 4.82, 38.82], [0.67, 0.57, 38.58], [4.66, 8.09, 38.58], [0.58, 5.41, 37.59], [4.74, 12.92, 37.58], [3.41, 10.33, 37.15], [1.9, 2.82, 37.15], [4.4, 2.78, 37.12], [0.92, 10.29, 37.11], [2.22, 7.74, 36.85], [3.1, 0.22, 36.85], [2.13, 12.66, 35.75], [3.18, 5.14, 35.75], [0.69, 0.71, 35.43], [4.62, 8.23, 35.43], [0.9, 6.14, 35.3], [4.41, 13.65, 35.29], [0.69, 3.74, 34.84], [4.63, 11.26, 34.84], [2.24, 9.86, 34.51], [3.08, 2.35, 34.51], [3.07, 14.83, 33.56], [2.23, 7.31, 33.56], [4.59, 5.93, 33.18], [0.74, 13.42, 33.22], [4.41, 3.54, 32.72], [0.91, 11.03, 32.74], [4.56, 8.95, 32.66], [0.75, 1.44, 32.69], [3.31, 11.96, 32.21], [2.04, 4.49, 32.23], [3.22, 1.86, 31.33], [2.06, 9.38, 31.27], [0.75, 6.89, 30.86], [4.54, 14.41, 30.94], [2.05, 14.36, 30.9], [3.24, 6.87, 30.84], [4.53, 4.4, 30.32], [0.76, 11.86, 30.43], [4.44, 9.3, 29.64], [0.86, 1.73, 29.71], [3.46, 12.42, 29.0], [1.82, 4.88, 28.75], [3.15, 2.76, 29.06], [2.17, 10.32, 28.94], [3.47, 0.4, 28.49], [1.71, 7.98, 28.47], [4.37, 6.47, 28.3], [0.87, 13.95, 28.39]], "largest_force_eV_per_A": 0.064}, "notes_on_the_results": {"warnings": ["The joined cell has rearranged, moving an atom of O in Zr₃GeO₈ by 1.8 Å, and another search could end elsewhere.", "The crystals have begun to react or mix, and the values include that. These atoms have lost at least half of their shortest bonds to their own crystal, and are bonded to the other: 1 O of Zr₃GeO₈ (from Ge to Ta)."]}, "run_times": ["structure search with the learned potential PET-MAD and D3 (200 atoms): 556 s on 16 vCPUs (AMD EPYC).", "r²SCAN+rVV10 potentials and edges of a bulk crystal in our DFT code (12 atoms): 9 s on 16 vCPUs (Intel Xeon).", "HSE06 band edges of a bulk crystal in our DFT code (12 atoms): 13 s on 16 vCPUs (AMD EPYC).", "r²SCAN+rVV10 relaxation of a slab in our DFT code, 5 runs (56 to 200 atoms): 89 to 1,431 s each on 16 vCPUs (AMD EPYC, Intel Xeon).", "r²SCAN+rVV10 single point of a slab in our DFT code, 5 runs (56 to 200 atoms): 82 to 302 s each on 16 vCPUs (AMD EPYC, Intel Xeon)."]}